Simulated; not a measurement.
{"property": "cleavage with guests", "host": "Co", "host_structure": "hcp", "plane": "(0 0 0 1)", "guest": "Be on Co sites", "coverage": "4.78 per nm², which is 1 in 4 of the plane's own cells", "series": ["The cleavage of hcp Co on (0 0 0 1), with guests on Co sites, 1 in 4 cells", "The cleavage of hcp Co on (0 0 0 1), with Be on Co sites"], "definition": "The guests lie in an ordered sheet at the cut. The work of separation is the energy to part the crystal at a cut, per unit area, and so is the sum of the two new faces' energies. The rigid one moves the two sides apart with no atom relaxed, and the traction is its slope with the opening. The relaxed work's change for each guest is the guest's energy on the new face less that in the crystal, which is the segregation energy in Rice and Wang's theory of embrittlement. A negative one weakens the crystal. The number of guests is fixed, as in a fast fracture, and every cell is neutral. The relaxed work takes them from their lowest form in the crystal to their lowest on a face, and the rigid one parts the crystal as it has relaxed around them. The rigid values are those of one cut. The cut one layer further along, or one that leaves the guests on the other half, can be weaker. Other defects of the same atoms in the crystal, such as an interstitial guest beside a vacancy, weren't searched, and may be lower. The z axis is the plane's normal, so a slab's upper face is (0 0 0 1).", "method": "PBEsol in VASP 6.6.1 (a patched build), on 32 sites that are 15.9 Å thick, in a cell of 4.91 × 4.91 Å at 60°, with about 12.5 Å of vacuum once they're apart. The learned potential PET-OMat ranked the plane's cuts, of which PBEsol's lowest was taken, and searched the clean faces for a reconstruction in this cell. It then relaxed the guest from the faces' outermost Co sites, and from each sort of Co site in the crystal, in 22 relaxations. PBEsol relaxed the lowest forms, and every value and structure here is DFT's. In the crystal the plane's lattice and the cell's lean were held, and its height relaxed on the coarser mesh, so the traction at no opening isn't quite zero. The guest was given no moment of its own in its relaxations. Proposed forms in which a layer peels off, or a whole dense plane of a clean face slides onto other sites, were left out, since in a metastable crystal they begin another phase. The slab's middle, with 8 of its atoms, was held as in the crystal. The rest was relaxed on 36 k-points, and the energy is on 81 k-points, with Methfessel–Paxton smearing of 0.16 eV and, where its faces differ, a dipole correction. A relaxation had that only if the slab has a gap and its two vacuum levels differ by over 1 eV. The closed cell has the same points in the plane, and its cut was opened by lengthening its third vector, with fewer points along that as it opens, which can move the curve's tail by up to 3% of the work. All values are from plane waves to 600 eV and the PAW datasets Co_sv_GW and Be. Stresses were corrected for the basis's Pulay stress. The runs had collinear spin, from a ferromagnetic start. r²SCAN, RPBE and r²SCAN+rVV10 repeated the key energies, and the traction at PBEsol's peak, as single points on its structures, strained to their own lattices, but for r²SCAN+rVV10, which is on r²SCAN's. The other functionals had the starting moments of PBEsol's magnetic states, and tried no others. Bader's charges are from critic2. Neighbours are listed out to 2.98 Å, or to 1.22 times the nearest one's distance if that is more, and gaps are those on the k-mesh. There is no spin–orbit coupling, zero-point motion or temperature.", "known_errors": "On the cases calculated so far, the main method missed its check against published measurements, most of them taken from abstracts or at second hand: against solutes' measured enthalpies of segregation to elements' surfaces, the sign was right in 63 of 69. The size was off by 85% (0.33 eV) at the median of 30, and typically 1.7 times the measured one, and the order was right in 87% of the pairs whose measurements differ by over 30%. In a few tests, a finer k-mesh, a thicker slab or single points in a second code, our DFT code, moved a guest's change in the relaxed work by about 0.01 eV, or under 1% of its cell's work. A harder search of 9 random cases moved none by over 0.01 eV. Those forms are included, but a face, or a guest on a site, may have a lower one too. The changes in the rigid work and the traction depend far more on the guest's form, and on how it lies to the cut: with N in AlN, two equally low forms give the first as 0.0 and −1.0 eV. r²SCAN overstates ferromagnetic metals' moments, so PBEsol is the main method here.", "change_in_the_relaxed_work_eV_per_guest": {"PBEsol": -0.16, "r2SCAN": -0.09, "RPBE": -0.08, "r2SCAN+rVV10": -0.15}, "agreement_on_that_change": "The methods agree on the sign. They span 0.08 eV, or 67% of their mean size.", "change_in_the_relaxed_work_percent": {"PBEsol": -2.3, "r2SCAN": -1.6, "RPBE": -1.5, "r2SCAN+rVV10": -2.3}, "change_in_the_rigid_work_eV_per_guest": {"PBEsol": -0.17, "r2SCAN": -0.19, "RPBE": -0.1, "r2SCAN+rVV10": -0.25}, "change_in_the_peak_traction_percent": {"PBEsol": -2.1, "r2SCAN": -3.5, "RPBE": -1.4, "r2SCAN+rVV10": -4.0}, "agreement_on_the_traction's_change": "A method is within 1.5 percentage points of zero, so the sign is unsure. The methods span 2.6 percentage points, or 95% of their mean size.", "relaxed_work_of_separation_J_per_m2": {"with_guests": {"PBEsol": 4.95, "r2SCAN": 4.31, "RPBE": 3.74, "r2SCAN+rVV10": 4.96}, "clean": {"PBEsol": 5.07, "r2SCAN": 4.38, "RPBE": 3.8, "r2SCAN+rVV10": 5.07}}, "peak_traction_GPa": {"with_guests": {"PBEsol": 35.5, "r2SCAN": 33.5, "RPBE": 28.5, "r2SCAN+rVV10": 35.4}, "clean": {"PBEsol": 36.3, "r2SCAN": 34.7, "RPBE": 28.9, "r2SCAN+rVV10": 36.9}}, "cut": {"bonds_broken_in_the_cell": "12 Co–Co of 2.44 Å", "outermost_atoms": "4 Co on both faces", "gap_between_its_atomic_planes_ang": 1.98}, "perfect_crystal_PBEsol": {"space_group": "P6_3/mmc (194)", "conventional_cell_to_which_the_indices_refer": {"a_ang": 2.457, "c_ang": 3.969, "gamma": 120.0}, "atoms": [{"element": "Co", "neighbours_ang": "6 Co at 2.439, 6 Co at 2.457", "bader_charge_e": 0.0, "moment_muB": 1.64}]}, "guest_in_the_crystal_PBEsol": {"distance_from_the_cut's_middle_ang": 0.98, "neighbours_ang": "6 Co at 2.408, 6 Co at 2.457", "bader_charge_e": 1.29, "moment_muB": -0.11, "expansion_along_the_normal_on_the_coarser_mesh_ang": -0.05, "that_on_the_finer_mesh_estimated_from_its_remaining_stress_ang": -0.07, "starts_on_the_coarser_mesh": [{"start": "one of the search's", "ended": "as the one given"}], "structure": {"cell_ang": [[4.915, 0.0, 0.0], [2.457, 4.256, 0.0], [0.0, 0.0, 15.826]], "atoms_ang": ["Co -1.229 -0.692 0.970", "Co -1.229 0.709 2.973", "Co -1.229 -0.710 4.939", "Co -1.229 0.709 6.924", "Co -1.229 -0.710 8.909", "Co -1.229 0.709 10.875", "Co -1.229 -0.692 12.878", "Co -0.015 1.410 0.970", "Co 0.005 2.834 2.941", "Co 0.001 1.419 4.939", "Co -0.002 2.839 6.924", "Co 0.001 1.419 8.909", "Co 0.005 2.834 10.907", "Co -0.015 1.410 12.878", "Co 0.003 2.836 14.837", "Co 1.229 -0.709 0.983", "Co 1.229 0.716 2.941", "Co 1.229 -0.709 4.942", "Co 1.229 0.707 6.924", "Co 1.229 -0.709 8.906", "Co 1.229 0.716 10.907", "Co 1.229 -0.709 12.865", "Co 1.229 0.713 14.837", "Co 2.473 1.410 0.970", "Co 2.452 2.834 2.941", "Co 2.456 1.419 4.939", "Co 2.459 2.839 6.924", "Co 2.456 1.419 8.909", "Co 2.452 2.834 10.907", "Co 2.473 1.410 12.878", "Co 2.454 2.836 14.837", "Be -1.229 0.709 14.837"]}}, "guest_on_a_face_PBEsol": {"face": "upper", "height_over_the_host's_outermost_atom_ang": -0.03, "neighbours_ang": "3 Co at 2.345, 6 Co at 2.458", "bader_charge_e": 1.16, "moment_muB": -0.13, "work_function_eV": {"upper_face": 4.96, "lower_face": 5.13}, "moment_muB_per_cell": 48.79, "starts_on_the_coarser_mesh": [{"start": "one of the search's", "ended": "as the one given"}], "structure": {"cell_ang": [[4.915, 0.0, 0.0], [2.457, 4.256, 0.0], [0.0, 0.0, 26.4]], "atoms_ang": ["Co -1.229 -0.709 6.295", "Co -1.229 0.709 8.225", "Co -1.229 -0.709 10.234", "Co -1.229 0.709 12.203", "Co -1.229 -0.710 14.188", "Co -1.229 0.709 16.161", "Co -1.229 -0.700 18.156", "Co 0.000 1.418 6.295", "Co 0.000 2.837 8.222", "Co -0.001 1.418 10.234", "Co 0.000 2.837 12.203", "Co 0.000 1.418 14.188", "Co 0.006 2.833 16.173", "Co -0.009 1.414 18.156", "Co 0.008 2.832 20.065", "Co 1.228 -0.710 6.296", "Co 1.228 0.709 8.222", "Co 1.228 -0.710 10.233", "Co 1.228 0.709 12.203", "Co 1.228 -0.710 14.188", "Co 1.228 0.717 16.173", "Co 1.228 -0.710 18.139", "Co 1.228 0.719 20.065", "Co 2.457 1.418 6.295", "Co 2.457 2.837 8.222", "Co 2.458 1.418 10.234", "Co 2.457 2.837 12.203", "Co 2.457 1.418 14.188", "Co 2.450 2.833 16.173", "Co 2.465 1.414 18.156", "Co 2.449 2.832 20.065", "Be -1.229 0.709 20.031"]}}, "clean_slab_PBEsol": {"work_function_eV": 5.13, "moment_muB_per_cell": 51.3, "largest_move_from_the_crystal's_sites_ang": 0.04}, "rigid_opening_with_guests_PBEsol": {"columns": ["opening_ang", "energy_J_per_m2", "traction_GPa", "largest_moment_muB"], "rows": ["0 | 0.0 | 0.47 | 1.65", "0.25 | 0.412 | 27.5 | 1.66", "0.45 | 1.049 | 34.8 | 1.7", "0.55 | 1.403 | 35.5 | 1.72", "0.65 | 1.754 | 35.0 | 1.73", "0.9 | 2.571 | 30.0 | 1.75", "1.4 | 3.762 | 18.0 | 1.77", "2.2 | 4.652 | 6.19 | 1.76", "apart | 5.015 | – | 1.75"]}, "rigid_opening_clean_PBEsol": {"columns": ["opening_ang", "energy_J_per_m2", "traction_GPa", "largest_moment_muB"], "rows": ["0 | 0.0 | -0.28 | 1.64", "0.25 | 0.416 | 28.7 | 1.7", "0.45 | 1.076 | 35.7 | 1.74", "0.54 | 1.403 | 36.3 | 1.75", "0.65 | 1.801 | 35.6 | 1.76", "0.9 | 2.638 | 30.7 | 1.77", "1.4 | 3.866 | 18.5 | 1.77", "2.2 | 4.782 | 6.15 | 1.76", "apart | 5.146 | – | 1.75"]}, "run_times": ["PBEsol relaxation of the crystal, in VASP (2 atoms): 621 s on 16 vCPUs (AMD EPYC).", "a search of cuts and their faces on the learned potential PET-OMat (8 atoms): 59 s on 16 vCPUs (Intel Xeon).", "PBEsol relaxation of a slab, in VASP (8 atoms): 302 s on 16 vCPUs (AMD EPYC).", "PBEsol relaxation of a slab, from a shake, in VASP (8 atoms): 1,439 s on 16 vCPUs (AMD EPYC).", "a search of faces in a wider cell on the learned potential PET-OMat (32 atoms): 174 s on 16 vCPUs (AMD EPYC).", "PBEsol relaxation of a slab, in VASP, 2 runs (32 atoms): 1,550 to 4,658 s each on 32 vCPUs (AMD EPYC).", "PBEsol relaxation of a slab, from a shake, in VASP (32 atoms): 11,668 s on 32 vCPUs (AMD EPYC).", "a search of a guest's sites on the learned potential PET-OMat (32 atoms): 62 s on 16 vCPUs (AMD EPYC).", "PBEsol single point of the closed cell, in VASP, 3 runs (32 atoms): 987 to 1,495 s each on 32 vCPUs (AMD EPYC, Intel Xeon).", "PBEsol single point of a slab, in VASP, 4 runs (32 atoms): 1,635 to 2,428 s each on 32 vCPUs (AMD EPYC).", "PBEsol single point of a partly opened cut, in VASP, 14 runs (32 atoms): 1,038 to 1,966 s each on 32 vCPUs (AMD EPYC, Intel Xeon).", "r²SCAN relaxation of the crystal, in VASP (2 atoms): 538 s on 16 vCPUs (AMD EPYC).", "r²SCAN single point of the closed cell, in VASP, 2 runs (32 atoms): 1,432 to 2,294 s each on 32 vCPUs (AMD EPYC).", "r²SCAN single point of a slab, in VASP, 4 runs (32 atoms): 1,884 to 3,485 s each on 32 vCPUs (AMD EPYC, Intel Xeon).", "r²SCAN single point of a partly opened cut, in VASP, 2 runs (32 atoms): 2,809 to 2,935 s each on 32 vCPUs (AMD EPYC).", "RPBE relaxation of the crystal, in VASP (2 atoms): 219 s on 16 vCPUs (AMD EPYC).", "RPBE single point of the closed cell, in VASP, 2 runs (32 atoms): 1,195 to 1,320 s each on 32 vCPUs (AMD EPYC).", "RPBE single point of a slab, in VASP, 4 runs (32 atoms): 1,266 to 3,711 s each on 32 vCPUs (AMD EPYC, Intel Xeon).", "RPBE single point of a partly opened cut, in VASP, 2 runs (32 atoms): 1,412 to 2,554 s each on 32 vCPUs (AMD EPYC, Intel Xeon).", "r²SCAN+rVV10 single point of the closed cell, in VASP, 2 runs (32 atoms): 2,133 to 2,152 s each on 32 vCPUs (AMD EPYC, Intel Xeon).", "r²SCAN+rVV10 single point of a slab, in VASP, 4 runs (32 atoms): 2,270 to 3,578 s each on 32 vCPUs (AMD EPYC, Intel Xeon).", "r²SCAN+rVV10 single point of a partly opened cut, in VASP, 2 runs (32 atoms): 2,989 to 3,358 s each on 32 vCPUs (AMD EPYC).", "PBEsol relaxation of the crystal with its guest, in VASP (32 atoms): 2,960 s on 32 vCPUs (AMD EPYC)."]}